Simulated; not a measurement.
{"title": "Ordered monolayers of R–SiMe₂(NMe₂) (R = 1H,1H,2H,2H-perfluorodecyl) on Si(111), with one OH on each top Si atom", "method": "Plane-wave PAW DFT in VASP 6.6.1, at 0 K with no vibrations. rev-vdW-DF2 relaxed the structures, and r²SCAN+rVV10, optB88-vdW and BEEF-vdW are single points on those. The three vdW-DFs use VASP's recommended PAW datasets at 500 eV, and r²SCAN+rVV10 harder ones at 600 eV. The single points have real-space projectors, a dipole correction and on a metal a finer mesh of k-points than the relaxations. Smearing is Gaussian, of 0.15 eV on a metal and otherwise 0.03, and energies are extrapolated to none. At each density, rigid molecules with extended chains were packed from random starts, the learned potential PET-MAD-S with D3 relaxed and varied the best of those, and DFT relaxed the lowest few. The free molecule is the lowest of up to four conformers, with its chain extended.", "known_errors": "This kind of calculation missed our marks against measured monolayers, each of which was compared at its measured density, or else at the one with the lowest energy per molecule. For 33 layers the change of work function was off by 0.5 to 0.6 eV (69 to 87%, by the functional), mostly too negative, which is about as poor as guessing one value. Only 8 of those were measured from a clean face, and there rev-vdW-DF2 was off by 0.4 eV (56%). The tilts of 22 were off by 23° (109%), mostly too large. The thicknesses of 13 were off by 18%, and the densities of 18 by 19%, both mostly too small. The energies are unchecked. A second, harder search of 55 random layers found a packing over 0.1 eV lower for 3 of them, by up to 0.3 eV (16%). It moved their changes of work function, which depend strongly on the packing, by about 0.14 eV (12%) on average, and by up to 1.6 eV. Finer k-points moved 16 layers' energies by at most 0.02 eV (0.3% on average). The layer is a perfect crystal with at most three molecules in its cell, on a flat face. So small a cell can space the heads unevenly, which overstates a layer's crowding. A real layer has disordered chains, domains and pinholes, and may rebuild the face, as thiolates do on Cu, Ag and Au by binding adatoms. The search started from the stated form of the head, with acidic protons free to move, so another form may be lower. No barrier to forming the layer, or to its falling apart, was calculated. The energies leave out the entropy that a gas loses on binding, and any solvent, so they don't by themselves say which density forms. ", "face": {"name": "Si(111), with one OH on each top Si atom", "made": "The slab was cut from the bulk crystal, with 3 bilayers and an H-capped back. The lowest bilayer and its H are held. The best arrangements from annealing with the learned potential PET-MAD-S were at most 0.01 eV lower in DFT. It keeps the lattice constants of r²SCAN+rVV10, and was relaxed again in each layer's own cell.", "caveat": "The full, ordered layer is an idealised ending."}, "molecule": {"formula": "C₁₄H₁₆F₁₇NSi", "smiles": "CN(C)[Si](C)(C)CCC(F)(F)C(F)(F)C(F)(F)C(F)(F)C(F)(F)C(F)(F)C(F)(F)C(F)(F)F", "R": "1H,1H,2H,2H-perfluorodecyl"}, "equation": "O–H* + R–SiMe₂(NMe₂) → O–SiMe₂R* + HNMe₂", "notation": "* marks what is on the face, and a negative energy is downhill from the clean face and the gas. A tilt is from the face's normal, and the thickness runs from the clean face's highest atom to each molecule's highest, both other than H, and is averaged over the cell's molecules. The change of work function is that of the vacuum level over the face, against that under the slab. It leaves out band bending.", "layers": [{"molecules_per_nm²": 3.13, "area_per_molecule_Å²": 32.0, "molecules_in_the_cell": 2, "k_points": "2×3", "energy_of_the_equation_per_molecule_eV": {"rev-vdW-DF2": -1.0, "r²SCAN+rVV10": -1.18, "optB88-vdW": -1.56, "BEEF-vdW": -0.93}, "energy_per_area_in_rev-vdW-DF2_eV_per_nm²": -3.1, "change_of_work_function_eV": {"rev-vdW-DF2": 0.74, "r²SCAN+rVV10": 0.78, "optB88-vdW": 0.74, "BEEF-vdW": 0.72}, "tilt_of_each_tail_degrees": [28, 33], "thickness_Å": 13.8, "gauche_bonds_within_the_cell's_tails": 0, "each_molecule's_bonds_to_the_face_Å": ["Si–O 1.66", "Si–O 1.67"], "packings_relaxed_with_the_potential": 80, "DFT's_other_packings_above_it_eV_per_molecule": [0.01, 0.04]}, {"molecules_per_nm²": 2.61, "area_per_molecule_Å²": 38.4, "molecules_in_the_cell": 1, "k_points": "3×3", "energy_of_the_equation_per_molecule_eV": {"rev-vdW-DF2": -1.37, "r²SCAN+rVV10": -1.49, "optB88-vdW": -1.86, "BEEF-vdW": -1.4}, "energy_per_area_in_rev-vdW-DF2_eV_per_nm²": -3.6, "change_of_work_function_eV": {"rev-vdW-DF2": 0.85, "r²SCAN+rVV10": 0.89, "optB88-vdW": 0.85, "BEEF-vdW": 0.83}, "tilt_of_each_tail_degrees": [35], "thickness_Å": 13.1, "gauche_bonds_within_the_cell's_tails": 0, "each_molecule's_bonds_to_the_face_Å": ["Si–O 1.68"], "packings_relaxed_with_the_potential": 71, "DFT's_other_packings_above_it_eV_per_molecule": [0.06, 0.07]}, {"molecules_per_nm²": 2.23, "area_per_molecule_Å²": 44.8, "molecules_in_the_cell": 2, "k_points": "1×3", "energy_of_the_equation_per_molecule_eV": {"rev-vdW-DF2": -1.42, "r²SCAN+rVV10": -1.59, "optB88-vdW": -1.95, "BEEF-vdW": -1.5}, "energy_per_area_in_rev-vdW-DF2_eV_per_nm²": -3.2, "change_of_work_function_eV": {"rev-vdW-DF2": 0.49, "r²SCAN+rVV10": 0.53, "optB88-vdW": 0.49, "BEEF-vdW": 0.47}, "tilt_of_each_tail_degrees": [52, 50], "thickness_Å": 11.1, "gauche_bonds_within_the_cell's_tails": 1, "each_molecule's_bonds_to_the_face_Å": ["Si–O 1.66", "Si–O 1.66"], "packings_relaxed_with_the_potential": 80, "DFT's_other_packings_above_it_eV_per_molecule": [0.04, 0.05]}], "between_the_densities": {"molecules_per_nm²_with_the_lowest_energy_per_molecule": {"rev-vdW-DF2": 2.23, "r²SCAN+rVV10": 2.23, "optB88-vdW": 2.23, "BEEF-vdW": 2.23}, "one_density_is_within_0.05_eV_of_the_lowest_in_every_method": true, "energy_of_each_added_molecule_eV": {"from 2.23 to 2.61 per nm²": {"rev-vdW-DF2": -1.1, "r²SCAN+rVV10": -0.9, "optB88-vdW": -1.3, "BEEF-vdW": -0.8}, "from 2.61 to 3.13 per nm²": {"rev-vdW-DF2": 0.9, "r²SCAN+rVV10": 0.4, "optB88-vdW": -0.1, "BEEF-vdW": 1.4}}, "note": "An added molecule's energy is a small difference between two layers, which magnifies their errors several times."}, "structure_of_one_layer": {"molecules_per_nm²": 2.61, "cell_Å": [[-5.766, 3.329, 0.0], [-5.766, -3.329, 0.0], [0.0, 0.0, 48.0]], "atoms_Å": ["Si -5.77 1.11 2.50 held", "H -5.77 1.11 1.00 held", "Si -7.69 0.00 3.28 held", "Si -3.86 -0.01 5.63", "Si -5.75 -1.12 6.53", "Si -7.69 2.22 8.72", "Si -9.52 1.05 9.63", "O -9.15 0.82 11.25", "Si -1.92 1.11 2.50 held", "H -1.92 1.11 1.00 held", "Si -3.84 0.00 3.28 held", "Si -5.77 -3.30 5.63", "Si -7.69 2.22 6.38", "Si -3.85 2.23 8.70", "Si -5.76 1.17 9.55", "O -5.75 1.45 11.22", "H -6.63 1.55 11.63", "Si -3.84 -2.22 2.50 held", "H -3.84 -2.22 1.00 held", "Si 0.00 0.00 3.28 held", "Si -7.66 -0.01 5.64", "Si -9.61 -1.10 6.37", "Si -5.74 -1.12 8.96", "Si -1.98 1.09 9.53", "O -2.26 0.97 11.19", "H -8.48 -1.59 11.58", "Si -3.74 -2.25 12.87", "C -2.34 -1.28 13.66", "C -5.41 -1.43 12.99", "C -3.79 -3.92 13.74", "C -4.39 -3.79 15.15", "C -4.36 -5.10 15.91", "F -3.06 -5.51 16.13", "F -4.97 -6.10 15.16", "C -5.10 -5.07 17.28", "F -6.30 -4.44 17.11", "F -4.34 -4.34 18.15", "C -5.39 -6.49 17.90", "F -6.49 -7.01 17.28", "F -4.32 -7.31 17.68", "C -5.66 -6.44 19.45", "F -6.44 -5.35 19.72", "F -4.47 -6.31 20.09", "C -6.40 -7.72 19.99", "F -7.73 -7.60 19.70", "F -5.90 -8.82 19.35", "C -6.23 -7.93 21.53", "F -6.34 -6.72 22.16", "F -4.99 -8.44 21.77", "C -7.30 -8.90 22.14", "F -8.47 -8.22 22.30", "F -7.51 -9.95 21.29", "C -6.91 -9.50 23.53", "F -7.98 -10.12 24.06", "F -6.51 -8.52 24.37", "F -5.91 -10.40 23.40", "H -2.14 -0.33 13.13", "H -1.41 -1.89 13.68", "H -2.58 -1.04 14.70", "H -6.15 -2.03 12.43", "H -5.39 -0.42 12.56", "H -5.75 -1.35 14.03", "H -2.76 -4.33 13.81", "H -4.39 -4.63 13.15", "H -5.43 -3.45 15.10", "H -3.84 -3.05 15.77"]}, "run_times": ["rev-vdW-DF2 relaxation of a molecule in VASP, with the learned potential PET-MAD-S choosing the steps, 4 runs (49 atoms): 867 to 4,683 s each on 32 vCPUs (AMD EPYC).", "single points of a molecule in VASP, in rev-vdW-DF2, optB88-vdW, BEEF-vdW (49 atoms): 1,238 s on 32 vCPUs (AMD EPYC).", "single points of a molecule in VASP, in r²SCAN+rVV10 (49 atoms): 1,118 s on 32 vCPUs (AMD EPYC).", "rev-vdW-DF2 relaxation of a molecule in VASP, with the learned potential PET-MAD-S choosing the steps (10 atoms): 458 s on 8 vCPUs (AMD EPYC).", "single points of a molecule in VASP, in rev-vdW-DF2, optB88-vdW, BEEF-vdW (10 atoms): 708 s on 8 vCPUs (AMD EPYC).", "single points of a molecule in VASP, in r²SCAN+rVV10 (10 atoms): 599 s on 8 vCPUs (AMD EPYC).", "search over packings with the learned potential PET-MAD-S and D3, 2 runs (123 to 141 atoms): 849 to 997 s each on 32 vCPUs (Intel Xeon).", "rev-vdW-DF2 relaxation in VASP, with the learned potential PET-MAD-S choosing the steps, 11 runs (63 to 141 atoms): 370 to 1,684 s each on 32 vCPUs (AMD EPYC, Intel Xeon).", "rev-vdW-DF2 relaxation in VASP, with the learned potential PET-MAD-S choosing the steps, 4 runs (27 to 45 atoms): 283 to 936 s each on 16 vCPUs (AMD EPYC).", "single points in VASP, in rev-vdW-DF2, optB88-vdW, BEEF-vdW, 4 runs (63 to 141 atoms): 342 to 1,748 s each on 32 vCPUs (AMD EPYC, Intel Xeon).", "single points in VASP, in r²SCAN+rVV10, 6 runs (27 to 141 atoms): 185 to 1,236 s each on 32 vCPUs (AMD EPYC, Intel Xeon).", "single points in VASP, in rev-vdW-DF2, with spin, 3 runs (66 to 141 atoms): 254 to 673 s each on 32 vCPUs (AMD EPYC, Intel Xeon).", "single points in VASP, in rev-vdW-DF2, optB88-vdW, BEEF-vdW, 2 runs (27 to 45 atoms): 284 to 518 s each on 16 vCPUs (Intel Xeon).", "search over packings with the learned potential PET-MAD-S and D3 (66 atoms): 388 s on 16 vCPUs (Intel Xeon)."]}